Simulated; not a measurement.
{"formula": "Na4AgTeO6", "space_group": "C2/c", "property": "effective masses", "method": {"name": "r²SCAN without spin–orbit coupling or phonons, as the bare bands' conductivity masses, averaged over each edge's carriers at 300 K", "program": "The DFT code and BoltzTraP2 26.3.1"}, "notes": ["A carrier's mass is the harmonic mean over directions.", "The distance to the next band is the least at one k-point, among the states within 0.1 eV of the edge.", "A density-of-states mass is that of one band with both spins which would hold as many carriers.", "The moments are held in their order, which a real crystal may have lost at 300 K. Another order, even of nearly the same energy, can halve or double a heavy mass.", "Values are capped at 50 mₑ. A heavier mass is only rough, and the interpolation's noise can make it far too light.", "Coordinates of k are in the reciprocal axes of the conventional cell.", "The remaining notes are on the crystal's structure and ground state.", "r²SCAN can choose the wrong magnetic order, or give one to a crystal that really has none."], "caution": "Some of these results are doubtful; see the notes after them.", "structure": {"cell": {"a": 5.664, "b": 10.002, "c": 10.751, "beta": 102.92}, "sites": [["Na", "4e", 0, 0.2331, 0.25], ["Na", "4e", 0, 0.5731, 0.25], ["Na", "8f", 0.2458, 0.4157, 0.4987], ["Ag", "4c", 0.25, 0.25, 0], ["Te", "4e", 0, 0.9075, 0.25], ["O", "8f", 0.0912, 0.2344, 0.6392], ["O", "8f", 0.1062, 0.0398, 0.1489], ["O", "8f", 0.1744, 0.3975, 0.1351]], "relaxed_in": "r²SCAN", "starting_structure": "a guess, made by putting other elements into another crystal's structure, and relaxing or resizing it with learned potentials"}, "values": {"electron_mass_mₑ": 7.3, "electron_masses_by_direction_mₑ": {"at 11° from the normal to the ab plane": 3.4, "at 11° from a": 11, "along b": 43}, "electron_density_of_states_mass_mₑ": 6.1, "effective_density_of_conduction_states_at_300_K_per_cm3": 3.8e+20, "conduction_bottom_at": "near k = (0.4, 0, −0.5)", "distance_to_the_next_conduction_band_of_its_spin_eV": 0.04, "distance_to_the_conduction_bottom_of_the_other_spin_eV": 1.35, "hole_mass_mₑ": 8.4, "hole_masses_by_direction_mₑ": {"at 12° from the normal to the ab plane": 3.2, "at 12° from a": 23, "along b": "over 50"}, "hole_density_of_states_mass_mₑ": 8.4, "effective_density_of_valence_states_at_300_K_per_cm3": 6.1e+20, "valence_top_at": "zone-boundary point k = (0.5, 0.5, −0.5)", "distance_to_the_next_valence_band_of_its_spin_eV": 0.01, "distance_to_the_valence_top_of_the_other_spin_eV": 0.72}, "ground_state": {"method": "r²SCAN", "program": "dft", "energy_above_hull_meV_per_atom": 0, "magnetic_order": "ferromagnetic", "kind_of_order_is_decided_in_this_method": false}, "notes_on_the_results": {"notes": ["Holes, whose edge lies at the zone-boundary point k = (0.5, 0.5, −0.5): 3.24 mₑ at 12° from the normal to the ab plane, 23.1 at 12° from a and 180 along b, with a harmonic mean of 8.39. Their density-of-states mass, that of one band with both spins which would hold as many carriers as all their valleys do, is 8.38 mₑ. At the edge's own wavevector, the next band of its spin lies 0.17 eV lower. Among the states within 0.1 eV of the edge, that vertical distance falls to about 0.01 eV. The other spin's edge lies about 0.72 eV lower.", "The gap of these bands, 0.74 eV, is well under HSE06's, 1.96, so their edges may be other states than the real ones, or have other shapes.", "The remaining notes are on the crystal's structure and ground state.", "The magnetic order is undecided, since the lowest states are too close to rank with confidence.", "The gap depends on the order: in r²SCAN and on the same k-points, another state, with opposed spins and no net moment, has a gap that is 0.05 eV wider.", "Without a U, the gap in r²SCAN of a compound with moments on an open d shell can be several times too narrow."], "on_the_method": {"known_error": "We have no test on magnets or on bands as narrow as its electrons' and holes', whose masses depend strongly on the functional, and whose real carriers often hop as small polarons."}}, "run_times": {"this_property": ["r²SCAN single point with band energies, 6 runs (24 atoms, 144 k-points, spin-polarised): from 32 s (bands at 1 k-point) to 1.8 min (bands at 287 k-points) on 16 vCPUs (Intel Xeon), summing to 7.1 min.", "BoltzTraP2, band interpolation and Boltzmann transport (24 atoms, 4 bands, 383 irreducible k-points): 7 s on 4 vCPUs (Intel Xeon).", "Together these used 1.9 vCPU-hours."]}}